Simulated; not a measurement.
{"film": "amorphous In–Ga–Zn oxide (In:Ga:Zn = 1:4:1)", "defect": "one added O", "method": "Plane-wave PAW DFT in our DFT code, at the one k-point (¼, ¼, ¼) and at the film's own fixed lattice. r²SCAN found the structures, with the middle of a smooth cutoff at 330 eV in the searches and then at 540 eV. HSE06, DD-PBE0 and HISS are single points at those structures, at 510 eV. DD-PBE0 has 1/ε∞ = 0.294 of exact exchange, by the film's calculated ε∞, and HISS is a double range-separated hybrid. An even number of electrons was relaxed without spin, and then tested for a lower magnetic state in r²SCAN, but in the hybrids only at a peroxide's saddles with a narrow gap. \"HSE06, relaxed\" is no single point, but has each structure converged again in HSE06. At each charge DFT relaxed starting structures about the site. Where a first round of those gave a form of the wanted sort, with an even number of electrons, a learned potential proposed more. The lowest form of that sort was taken, which needn't be the lowest in the cell. Where hops were searched, it then settled, step by step, into any lower minimum that it reaches with its charge kept, either over less than 0.2 eV or, if that minimum is no hop away, by a way no higher than its lowest hop. The film wasn't annealed about it. At −2 the added O is an oxide ion like the rest, and is taken to be the one that is left over when all O are matched to the perfect film's sites by the least movement. At 0 two O are bonded, as a peroxide. The first starts lay within about 3.5 Å of the chosen O, and were followed wherever they relaxed to. The charge −1, which has one hole within 4.2 Å of the added O, was searched from their forms. A single hole counts as trapped if two atoms have at least 0.45 of its spin in r²SCAN, by Hirshfeld's moments. r²SCAN tends to spread a hole, and to distort the film too little about it. It may find none where a hybrid would, and the hybrids' single points may bind one too weakly. That, or a missed form, would make the correlation energy U too low. So a hole was also relaxed in HSE06 directly, with the metals pushed back from one O near the defect, and the spin set there. It began from r²SCAN's lowest minimum, or from the form with no hole, and r²SCAN's starts may include its result. In \"HSE06, relaxed\", levels and comparisons between sites take the lower of the two forms, unless that hole went over 4.2 Å away. Where it's over 0.1 eV the lower, those comparisons leave out the other methods' values that involve this charge, as a film's means always do. They leave out those values in every method where HSE06's hole didn't stay at the defect, and r²SCAN's lies over 0.2 eV above one that spread or went elsewhere. A hop moves the defect by over 1.5 Å, or changes which anions are bonded to each other. It keeps its charge all the way, and in r²SCAN has a barrier back of at least 0.15 eV. Ways on which the charge leaves for a band weren't aimed at, and don't count. An oxide ion often moves by pushing on the next, so any O within 3 Å of it may make that move. But where the spare's own place moves no more than 1.5 Å, it's called a rearrangement, and isn't ranked among the ion's hops. A peroxide's paths were searched without spin, so a lower one on which its two holes part would be missed. A hop's barrier is r²SCAN's highest saddle over the start, with no zero-point energy or correction for images. Where it has several, those within 0.1 eV of that one were tested too, and some lower ones, as where its prefactor is large. So was every saddle at which a peroxide's bond is over 1.6 Å long, or shared with a third O, as the hybrids raise those. Its rate adds the waiting time over any of them that lengthens the wait by a quarter or more in some method. An untested one may still be the slowest. A rate is along that one way, and counts no time in any minimum but the start. A hop's end may fall further. A single hop may be undone, so these aren't the activation energies of diffusion. Rates are from harmonic transition-state theory with quantum modes and no thermal expansion, times Skodje and Truhlar's tunnelling factor for a parabolic barrier. A prefactor is one saddle's rate divided by exp(−barrier/kT), so it includes the zero-point energy, which the barrier leaves out. Every method's rate has r²SCAN's prefactor, in which any other mode within 15 cm⁻¹ of zero counts as 15. A hop is a site's lowest of its sort in r²SCAN, even where the defect would sooner ionise. A site has no value where none of that sort was converged, and may have none where its search suggests a lower one, so those that have one needn't be typical. Nor has it one in a method in which the hop is shallow, with a filled level at its start or a counted saddle over the conduction edge or within 0.3 eV of it. Of a site's hops that end with the same sort of bonds among anions, only the lowest counts, and none does where a lower way was left unjoined. Two sites that lead to one form and hop count once. Each quantity is over the sites that have it in all the methods shown, if there are at least four, and a method that lacks over a fifth of its sites isn't shown. Any groups are by the metals about the defect's anion at the start.", "film's_making": "The film is modelled by 8 cubic, periodic and stoichiometric cells of 174 atoms, with no surface and no hydrogen of their own. A learned potential cooled each from a melt, at 10 K/ps from 1,900 to 700 K, at no pressure. r²SCAN relaxed the cells to zero pressure, though a cube keeps a shear stress of about 1 GPa, and aged them: it put a vacancy (neutral, and +2) or a proton at each O, or a hydride beside each metal atom, relaxed, undid that and relaxed again, and kept any form that was over 0.04 eV lower with no O–O or metal–metal bond. A wider search can still find lower ones. A sputtered or ALD film isn't made so, and its structure may differ.", "known_errors": {"hops": "At 14 sites of seven such defects in two compositions, r²SCAN's search was repeated with about twice the starts and paths. Two, of F and Cl in an O's place, found lower starts and hadn't ended. Of the others' 14 lowest barriers, eight stayed within 0.05 eV, and six fell, by 3 to 23%, so a lower hop is often missed. Converged again in cells four times as large, in r²SCAN at the lower cutoff, 13 barriers moved by 0.06 eV (root mean square; 4% of their mean), and one of them by about 20%. Another, which moves 26 atoms, didn't converge there. At the same structures, 94 r²SCAN barriers, none of them O₂'s, differed in VASP by 0.05 eV (root mean square; 4% of their mean), and the oxide ion's by 9%. Against the RPA at the same structures, 131 barriers of F, Cl, N₂ and the oxide ion differed by 8% in r²SCAN, 4% in HSE06, 5% in DD-PBE0 and 14% in HISS (root mean squares, over their mean of 1.3 eV). But 31 of a peroxide were on average 5% under the RPA's in r²SCAN, and 28% over it in HSE06, 33% in DD-PBE0 and 55% in HISS. These defects' prefactors weren't tested, and nor was the harmonic approximation."}, "lab_check": {"hops": "We know of no measured barrier or rate that is surely this defect's, so these values are unchecked."}, "density_g/cm³": 5.53, "sites": "16 in 8 cells, each an O that was chosen at random, apart from its cell's others", "of_which_are_in_a_lower_form_of_their_cell,_to_which_the_defect_led,_and_needn't_be_typical": 2, "sites_at_which_a_hop_was_found,_by_charge": {"−2": 16, "0": 16}, "the barrier of the lowest hop found at charge −2 (the spare oxide ion moves on), in eV": {"sites": 15, "mean": {"r²SCAN": 0.82, "HSE06": 0.87, "DD-PBE0": 0.9, "HISS": 0.99, "HSE06, relaxed": 0.87}, "standard_deviation": {"r²SCAN": 0.35, "HSE06": 0.35, "DD-PBE0": 0.36, "HISS": 0.42, "HSE06, relaxed": 0.35}, "least": {"r²SCAN": 0.24, "HSE06": 0.16, "DD-PBE0": 0.12, "HISS": -0.03, "HSE06, relaxed": 0.16}, "most": {"r²SCAN": 1.3, "HSE06": 1.32, "DD-PBE0": 1.4, "HISS": 1.61, "HSE06, relaxed": 1.32}, "HSE06's_mean_by_the_metals": {"Ga3": "0.67 at 3 sites", "InGa2": "0.85 at 4 sites"}, "note": "At 1 of them, in some method and with electrons at the conduction edge, the defect may sooner change its charge."}, "log10 of the rate per second of the lowest hop found at charge −2 (the spare oxide ion moves on), at 100 °C": {"sites": 15, "mean": {"r²SCAN": 1.9, "HSE06": 1.3, "DD-PBE0": 0.9, "HISS": -0.4, "HSE06, relaxed": 1.3}, "standard_deviation": {"r²SCAN": 4.7, "HSE06": 4.6, "DD-PBE0": 4.8, "HISS": 5.3, "HSE06, relaxed": 4.6}, "note": "At 1 of the 16 sites the hop is too fast for the theory in some method, and the mean takes its formula's rate all the same, up to kT/h."}, "log10 of the rate per second of the lowest hop found at charge −2 (the spare oxide ion moves on), at 250 °C": {"sites": 15, "mean": {"r²SCAN": 5.1, "HSE06": 4.6, "DD-PBE0": 4.3, "HISS": 3.4, "HSE06, relaxed": 4.6}, "standard_deviation": {"r²SCAN": 3.4, "HSE06": 3.3, "DD-PBE0": 3.4, "HISS": 3.8, "HSE06, relaxed": 3.3}, "note": "At 1 of the 16 sites the hop is too fast for the theory in some method, and the mean takes its formula's rate all the same, up to kT/h."}, "log10 of the rate per second of the lowest hop found at charge −2 (the spare oxide ion moves on), at 400 °C": {"sites": 15, "mean": {"r²SCAN": 6.8, "HSE06": 6.4, "DD-PBE0": 6.2, "HISS": 5.5, "HSE06, relaxed": 6.5}, "standard_deviation": {"r²SCAN": 2.6, "HSE06": 2.6, "DD-PBE0": 2.6, "HISS": 2.9, "HSE06, relaxed": 2.5}, "note": "At 1 of the 16 sites the hop is too fast for the theory in some method, and the mean takes its formula's rate all the same, up to kT/h."}, "the barrier of the lowest hop found at charge 0 (the O–O bond passes to another pair of O), in eV": {"sites": 16, "mean": {"r²SCAN": 1.04, "HSE06": 1.41, "DD-PBE0": 1.51, "HISS": 1.73, "HSE06, relaxed": 1.42}, "standard_deviation": {"r²SCAN": 0.26, "HSE06": 0.26, "DD-PBE0": 0.27, "HISS": 0.3, "HSE06, relaxed": 0.26}, "least": {"r²SCAN": 0.57, "HSE06": 0.97, "DD-PBE0": 1.06, "HISS": 1.23, "HSE06, relaxed": 0.98}, "most": {"r²SCAN": 1.52, "HSE06": 1.84, "DD-PBE0": 1.91, "HISS": 2.14, "HSE06, relaxed": 1.86}, "note": "At 16 of them, in some method and with electrons at the conduction edge, the defect may sooner change its charge."}, "log10 of the rate per second of the lowest hop found at charge 0 (the O–O bond passes to another pair of O), at 100 °C": {"sites": 16, "mean": {"r²SCAN": -0.8, "HSE06": -5.8, "DD-PBE0": -7.1, "HISS": -10.1, "HSE06, relaxed": -5.9}, "standard_deviation": {"r²SCAN": 3.7, "HSE06": 3.6, "DD-PBE0": 3.6, "HISS": 3.9, "HSE06, relaxed": 3.6}}, "log10 of the rate per second of the lowest hop found at charge 0 (the O–O bond passes to another pair of O), at 250 °C": {"sites": 16, "mean": {"r²SCAN": 3.1, "HSE06": -0.4, "DD-PBE0": -1.3, "HISS": -3.4, "HSE06, relaxed": -0.5}, "standard_deviation": {"r²SCAN": 2.7, "HSE06": 2.6, "DD-PBE0": 2.6, "HISS": 2.7, "HSE06, relaxed": 2.6}}, "log10 of the rate per second of the lowest hop found at charge 0 (the O–O bond passes to another pair of O), at 400 °C": {"sites": 16, "mean": {"r²SCAN": 5.3, "HSE06": 2.6, "DD-PBE0": 1.9, "HISS": 0.2, "HSE06, relaxed": 2.5}, "standard_deviation": {"r²SCAN": 2.1, "HSE06": 2.0, "DD-PBE0": 2.0, "HISS": 2.1, "HSE06, relaxed": 2.0}}}